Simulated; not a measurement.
{"title": "Diffusion of Si through V₂N, as an interstitial", "series": ["Guests in V₂N, between the sites", "Si in conducting nitrides, between the sites"], "method": "Plane-wave PAW DFT in our DFT code, in a neutral periodic cell of the ideal crystal, of fixed size, at 0 K, with no zero-point energy or spin–orbit coupling. The learned potential PET-MAD-S 1.6 proposed starting structures, and gives none of the values. r²SCAN relaxed them with quicker settings: a 2×2×2 k-mesh, a smearing of 0.2 eV, coarser grids, larger cores for a host's late metals, and plane waves that fade out around 390 eV. r²SCAN's energies are single points at those structures, on a 6×6×6 mesh (interpolated from a coarser one) with that cutoff at 510 eV and a search for lower electronic and magnetic states, and are extrapolated from a smearing of 0.1 eV to none. PBEsol, RPBE and optB86b-vdW gave single points on the coarse mesh, with spin only where r²SCAN has moments and with those structures stretched to each one's own lattice, and take r²SCAN's correction for the mesh. HSE06 did likewise at r²SCAN's lattice, for r²SCAN's lowest form and highest saddle alone, though a hybrid on so coarse a mesh is unreliable in a conductor.", "search": "The potential found 29 forms and tried 156 paths between them. r²SCAN then made 28 relaxations, screened the saddles that could matter by single points, and made 17 climbing-image elastic bands, from bent starts. No saddle's vibrations were calculated. The search lets the guest push out a host atom that stays near, but adds no other defect to the ideal crystal. This is diffusion through the perfect lattice, while in a real film grain boundaries are often much faster.", "definitions": "The migration barrier is the highest saddle of the lowest path found on which the guest can travel without end, over the defect's lowest form. The highest saddle over the guest's own element is the solution energy plus the barrier. The guest comes from diamond-cubic Si. A relaxation volume is by how much the defect would swell the crystal at a fixed shape (which the bulk modulus also assumes), and directions are on the conventional cell's three axes.", "known_errors": "Interstitials' barriers in compounds haven't been checked against measurements. In tests, a final mesh 1.6 times as dense moved 9 barriers by 0.01 eV on average (0.4% of their size, and 0.03 eV at most), and 21 vacancies' formation energies by 0.03 eV on average (1.4% of their size, and 0.13 eV at most). Cells of twice the size moved 14 barriers by 0.09 eV on average (3.0% of their size, and 0.39 eV at most), and 12 vacancies' formation energies by 0.07 eV on average (2.3% of their size, and 0.29 eV at most). VASP in our DFT code's place moved 7 barriers by 0.01 eV on average (0.3% of their size, and 0.02 eV at most), and 4 vacancies' formation energies by 0.01 eV on average (0.3% of their size, and 0.02 eV at most). The search can miss a lower path or form. Of 53 routes that a test searched again, twice as hard and with other potentials, 4 ended with a saddle or a resting form over 0.1 eV lower, and 2 with one that much higher, by up to 23% of the barrier. ", "host": {"name": "V₂N", "structure": "ε-Fe₂N type, a hexagonal metal with half its octahedral holes filled", "space_group": "P-31m (162)", "r²SCAN lattice constants, Å": [4.876, 4.876, 4.515], "r²SCAN bulk modulus, GPa": 287, "supercell": "108 sites, at least 10.75 Å from their images", "formation energy, eV per atom": {"r²SCAN": -1.1, "PBEsol": -1.12, "RPBE": -0.85, "optB86b-vdW": -1.1}, "r²SCAN mean Bader charges, e": {"V": 0.89, "N": -1.79}, "r²SCAN chemical potentials, in eV from the pure elements'": {"V-rich": {"V": 0.0, "N": -3.29}, "N-rich": {"V": -1.64, "N": 0.0}}}, "values": {"migration barrier, eV": {"r²SCAN": 2.25, "PBEsol": 1.96, "RPBE": 2.01, "optB86b-vdW": 1.94, "HSE06": 2.44}, "solution energy, eV": {"r²SCAN": 4.1, "PBEsol": 4.03, "RPBE": 3.93, "optB86b-vdW": 3.96}, "highest saddle over the guest's own element, eV": {"r²SCAN": 6.35, "PBEsol": 5.99, "RPBE": 5.94, "optB86b-vdW": 5.9}, "directions": "That barrier is for travel within the (0 0 1) plane or any equivalent.", "migration barrier in all three dimensions, eV": {"r²SCAN": 2.75, "PBEsol": 2.82, "RPBE": 2.52, "optB86b-vdW": 2.66}, "agreement": "r²SCAN, PBEsol, RPBE and optB86b-vdW put the migration barrier from 1.94 to 2.25 eV, a spread of 14% of r²SCAN's value."}, "rates": {"about": "Each is log₁₀ of a rate in s⁻¹, as ν exp(−E/kT) with that functional's energy. ν is 5.4 THz, the frequency in a sine-shaped well of the limiting hop's r²SCAN height, length and mass. That leaves out the entropy and the number of equivalent hops, which can add two or more decades, and an error of 0.1 eV is 0.75 decades at 400 °C.", "one interstitial's passages over the highest saddle": {"100 °C": {"r²SCAN": -17.6, "PBEsol": -13.7, "RPBE": -14.4, "optB86b-vdW": -13.5}, "400 °C": {"r²SCAN": -4.1, "PBEsol": -1.9, "RPBE": -2.3, "optB86b-vdW": -1.8}, "800 °C": {"r²SCAN": 2.2, "PBEsol": 3.5, "RPBE": 3.3, "optB86b-vdW": 3.6}}}, "the lowest form, in r²SCAN": {"form": "The guest lies off the sites, 1.08 Å from the nearest. Empty or shared sites: N (1.1 Å from the guest), V (1.5 Å from the guest). An atom of V (2.2 Å from the guest) lies off the sites, 1.92 Å from an atom of N. An atom of N (3.2 Å from the guest) lies off the sites, 1.95 Å from an atom of V.", "guest's nearest atoms' distances, Å": {"V": [2.16, 2.17, 2.23, 2.59, 2.62, 2.69, 2.72, 2.74]}, "guest's Bader charge, e": -0.96, "guest's Bader volume, Å³": 15.9, "guest's moment, μB": 0.0, "relaxation volume, Å³": 15.6, "atoms around the guest (x y z from it, Å)": "V 0.78 1.99 0.29; V 0.75 -2.04 -0.08; V -2.18 -0.38 0.27; V 1.51 -0.12 -2.09; V -0.92 1.31 -2.08; V 1.50 -0.09 2.24; V -0.90 -1.54 -2.06; V -0.92 1.28 2.24; V -0.92 -1.50 2.23; N 2.39 1.36 1.22; N 2.38 -1.59 -1.09; V 3.08 -0.13 0.08; N -0.15 2.86 -1.15; N -2.61 1.30 1.20; N -0.12 -0.12 -3.16; V -1.76 2.72 0.07; N -2.63 -1.63 -1.12; N -0.15 -3.06 1.24; N -0.12 -0.12 3.41"}, "the highest saddle, in r²SCAN": {"on a hop in which": "the guest moves 2.82 Å", "guest's nearest atoms' distances, Å": {"V": [2.1, 2.1, 2.43, 2.43, 2.43, 2.43], "N": [2.57, 2.57]}, "guest's Bader charge, e": -0.28, "guest's Bader volume, Å³": 12.9, "guest's moment, μB": 0.0, "relaxation volume, Å³": 13.6, "atoms around the guest (x y z from it, Å)": "V 0.65 1.13 1.64; V -0.65 -1.13 -1.64; V 0.37 -2.12 1.13; V 2.02 0.74 -1.13; V -2.02 -0.74 1.13; V -0.37 2.12 -1.13; N 1.28 2.23 0.02; N -1.29 -2.23 -0.02; N 1.25 -0.69 2.36; N -1.22 0.74 2.36; N 1.22 -0.74 -2.36; N -1.25 0.69 -2.36; V 2.78 -0.67 1.13; V -1.97 2.07 1.13; V 1.97 -2.07 -1.13; V -2.78 0.67 -1.13"}, "path": {"about": "Energies here are r²SCAN's with the quicker settings, over form A, which is the lowest with the final ones. These hops can be repeated without end, and each round advances the guest by 2.44 Å along [1 1 0] on average.", "forms": {"A": {"energy, eV": 0.0, "form": "The guest lies off the sites, 1.08 Å from the nearest. Empty or shared sites: N (1.1 Å from the guest), V (1.5 Å from the guest). An atom of V (2.2 Å from the guest) lies off the sites, 1.92 Å from an atom of N. An atom of N (3.2 Å from the guest) lies off the sites, 1.95 Å from an atom of V."}, "B": {"energy, eV": 0.83, "form": "The guest lies off the sites, 1.96 Å from the nearest."}}, "hops": [{"from": "B", "to": "B", "in which": "the guest moves 2.82 Å", "top, eV": 2.19}]}, "run_times": ["r²SCAN relaxation of the perfect supercell, in our DFT code (108 atoms): 55 s on 16 vCPUs (AMD EPYC).", "r²SCAN single points at the full cutoff, on the fine mesh with a search for lower electronic states, and on the coarse mesh, in our DFT code, 6 runs (108 to 109 atoms): 657 to 1,649 s each on 16 vCPUs (AMD EPYC, Intel Xeon).", "single points in PBEsol, RPBE, optB86b-vdW, in our DFT code, 2 runs (108 to 109 atoms): 103 to 1,070 s each on 8 vCPUs (AMD EPYC, AMD EPYC 9755).", "relaxations of a reference crystal or molecule in each functional, in our DFT code, 8 runs (1 to 9 atoms): 6 to 49 s each on 8 vCPUs (AMD EPYC).", "a search for forms and paths with the learned potential PET-MAD-S 1.6, which only proposes structures (109 atoms): 2,481 s on 8 vCPUs (AMD EPYC).", "a stretch of the search for the lowest path, which is many r²SCAN relaxations and elastic bands, in our DFT code, 5 runs (109 atoms): 6 to 4,029 s each on 16 vCPUs (AMD EPYC, Intel Xeon).", "single points in HSE06, in our DFT code (109 atoms): 54 s on one H100."]}